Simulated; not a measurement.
{"title": "Ordered monolayers of R–PO(OH)₂ (R = 11-hydroxyundecyl) on bare rutile SnO₂(110)", "method": "Plane-wave PAW DFT in VASP 6.6.1, at 0 K with no vibrations. rev-vdW-DF2 relaxed the structures, and r²SCAN+rVV10, optB88-vdW and BEEF-vdW are single points on those. The three vdW-DFs use VASP's recommended PAW datasets at 500 eV, and r²SCAN+rVV10 harder ones at 600 eV. The single points have real-space projectors, a dipole correction and on a metal a finer mesh of k-points than the relaxations. Smearing is Gaussian, of 0.15 eV on a metal and otherwise 0.03, and energies are extrapolated to none. At each density, rigid molecules with extended chains were packed from random starts, the learned potential PET-MAD-S with D3 relaxed and varied the best of those, and DFT relaxed the lowest few. The free molecule is the lowest of up to four conformers, with its chain extended. A second search on the potential began from the lowest arrangements of the heads and their protons that it had found with ethyl tails.", "known_errors": "This kind of calculation missed our marks against measured monolayers, each of which was compared at its measured density, or else at the one with the lowest energy per molecule. For 33 layers the change of work function was off by 0.5 to 0.6 eV (69 to 87%, by the functional), mostly too negative, which is about as poor as guessing one value. Only 8 of those were measured from a clean face, and there rev-vdW-DF2 was off by 0.4 eV (56%). The tilts of 22 were off by 23° (109%), mostly too large. The thicknesses of 13 were off by 18%, and the densities of 18 by 19%, both mostly too small. The energies are unchecked. A second, harder search of 55 random layers found a packing over 0.1 eV lower for 3 of them, by up to 0.3 eV (16%). It moved their changes of work function, which depend strongly on the packing, by about 0.14 eV (12%) on average, and by up to 1.6 eV. Finer k-points moved 16 layers' energies by at most 0.02 eV (0.3% on average). The layer is a perfect crystal with at most three molecules in its cell, on a flat face. So small a cell can space the heads unevenly, which overstates a layer's crowding. A real layer has disordered chains, domains and pinholes, and may rebuild the face, as thiolates do on Cu, Ag and Au by binding adatoms. The search started from the stated form of the head, with acidic protons free to move, so another form may be lower. No barrier to forming the layer, or to its falling apart, was calculated. The energies leave out the entropy that a gas loses on binding, and any solvent, so they don't by themselves say which density forms. ", "face": {"name": "bare rutile SnO₂(110)", "made": "The slab was cut from the bulk crystal, with 4 trilayers, of which the lowest 2 are held. Its back is bare and relaxed. It keeps the lattice constants of r²SCAN+rVV10, and was relaxed again in each layer's own cell.", "caveat": "Binding on this face changes with the number of layers. On the bare slab, split water is bound about 0.1 eV (6%) more weakly than with five or six."}, "molecule": {"formula": "C₁₁H₂₅O₄P", "smiles": "OP(=O)(O)CCCCCCCCCCCO", "R": "11-hydroxyundecyl"}, "equation": "R–PO(OH)₂ → RPO₃H* + H*", "notation": "* marks what is on the face, and a negative energy is downhill from the clean face and the gas. The H* is on one of the face's anions. A tilt is from the face's normal, and the thickness runs from the clean face's highest atom to each molecule's highest, both other than H, and is averaged over the cell's molecules. The change of work function is that of the vacuum level over the face, against that under the slab. It leaves out band bending.", "layers": [{"molecules_per_nm²": 4.66, "area_per_molecule_Å²": 21.5, "molecules_in_the_cell": 2, "k_points": "3×3", "energy_of_the_equation_per_molecule_eV": {"rev-vdW-DF2": -3.53, "r²SCAN+rVV10": -3.87, "optB88-vdW": -4.06, "BEEF-vdW": -2.83}, "energy_per_area_in_rev-vdW-DF2_eV_per_nm²": -16.5, "change_of_work_function_eV": {"rev-vdW-DF2": -1.02, "r²SCAN+rVV10": -1.06, "optB88-vdW": -1.01, "BEEF-vdW": -0.94}, "tilt_of_each_tail_degrees": [35, 36], "thickness_Å": 15.0, "gauche_bonds_within_the_cell's_tails": 0, "each_molecule's_bonds_to_the_face_Å": ["O–Sn 2.05, O–Sn 2.12", "none"], "packings_relaxed_with_the_potential": 476, "DFT's_other_packings_above_it_eV_per_molecule": [0.06, 0.1], "doubts": ["Some of these results are doubtful; see the notes after them."], "notes_on_the_results": {"doubts": ["Not every molecule has a bond to the face, going by distances.", "A proton has passed between the cell's heads, which hold 0 and 2 acidic H, so the equation gives only their average form."]}}, {"molecules_per_nm²": 3.11, "area_per_molecule_Å²": 32.2, "molecules_in_the_cell": 2, "k_points": "2×3", "energy_of_the_equation_per_molecule_eV": {"rev-vdW-DF2": -4.18, "r²SCAN+rVV10": -4.65, "optB88-vdW": -4.7, "BEEF-vdW": -3.46}, "energy_per_area_in_rev-vdW-DF2_eV_per_nm²": -13.0, "change_of_work_function_eV": {"rev-vdW-DF2": -1.37, "r²SCAN+rVV10": -1.42, "optB88-vdW": -1.37, "BEEF-vdW": -1.31}, "tilt_of_each_tail_degrees": [56, 58], "thickness_Å": 10.1, "gauche_bonds_within_the_cell's_tails": 0, "each_molecule's_bonds_to_the_face_Å": ["O–Sn 2.08", "O–Sn 2.09, O–Sn 2.12"], "packings_relaxed_with_the_potential": 479, "DFT's_other_packings_above_it_eV_per_molecule": [0.0, 0.14], "doubts": ["Some of these results are doubtful; see the notes after them."], "notes_on_the_results": {"doubts": ["A proton has passed between the cell's heads, which hold 0 and 2 acidic H, so the equation gives only their average form."]}}, {"molecules_per_nm²": 2.33, "area_per_molecule_Å²": 42.9, "molecules_in_the_cell": 1, "k_points": "3×3", "energy_of_the_equation_per_molecule_eV": {"rev-vdW-DF2": -4.56, "r²SCAN+rVV10": -5.15, "optB88-vdW": -5.04, "BEEF-vdW": -3.85}, "energy_per_area_in_rev-vdW-DF2_eV_per_nm²": -10.6, "change_of_work_function_eV": {"rev-vdW-DF2": -1.24, "r²SCAN+rVV10": -1.27, "optB88-vdW": -1.24, "BEEF-vdW": -1.15}, "tilt_of_each_tail_degrees": [66], "thickness_Å": 8.0, "gauche_bonds_within_the_cell's_tails": 0, "each_molecule's_bonds_to_the_face_Å": ["O–Sn 2.06, O–Sn 2.07"], "packings_relaxed_with_the_potential": 240, "DFT's_other_packings_above_it_eV_per_molecule": [0.08, 0.1], "notes_on_the_results": {"doubts": ["Protons moved as it relaxed. In each cell the molecules have given 2 to the face, where by the equation they give 1. The values are of the relaxed structure."]}}], "between_the_densities": {"molecules_per_nm²_with_the_lowest_energy_per_molecule": {"rev-vdW-DF2": 2.33, "r²SCAN+rVV10": 2.33, "optB88-vdW": 2.33, "BEEF-vdW": 2.33}, "one_density_is_within_0.05_eV_of_the_lowest_in_every_method": true, "energy_of_each_added_molecule_eV": {"from 2.33 to 3.11 per nm²": {"rev-vdW-DF2": -3.0, "r²SCAN+rVV10": -3.1, "optB88-vdW": -3.7, "BEEF-vdW": -2.3}, "from 3.11 to 4.66 per nm²": {"rev-vdW-DF2": -2.2, "r²SCAN+rVV10": -2.3, "optB88-vdW": -2.8, "BEEF-vdW": -1.6}}, "note": "An added molecule's energy is a small difference between two layers, which magnifies their errors several times."}, "structure_of_one_layer": {"molecules_per_nm²": 3.11, "cell_Å": [[7.864, 5.499, 0.0], [-3.845, 5.499, 0.0], [0.0, 0.0, 48.0]], "atoms_Å": ["O 5.94 8.25 1.00 held", "Sn 7.86 5.50 2.57 held", "Sn -0.61 3.67 2.16 held", "O 0.59 1.94 2.29 held", "O -1.82 5.39 2.29 held", "O 5.94 8.25 3.62 held", "O 7.86 5.50 4.56 held", "Sn 5.94 8.25 5.63 held", "Sn 1.31 0.92 5.90 held", "O -1.37 4.74 5.74 held", "O 0.14 2.59 5.75 held", "O 7.86 5.50 7.17 held", "O 5.94 8.25 7.77", "Sn 7.85 5.49 9.24", "Sn -0.62 3.66 9.11", "O 0.57 1.98 9.22", "O -1.79 5.35 9.21", "O 5.93 8.24 10.44", "O 3.98 10.96 11.30", "Sn 5.96 8.22 12.53", "Sn 1.30 0.92 12.52", "O -1.37 4.74 12.46", "O 0.15 2.59 12.41", "O 7.86 5.58 13.94", "O 0.70 4.58 1.00 held", "Sn 2.62 1.83 2.57 held", "Sn 2.01 5.50 2.16 held", "O 3.22 3.77 2.29 held", "O 0.80 7.23 2.29 held", "O 0.70 4.58 3.62 held", "O 2.62 1.83 4.56 held", "Sn 0.70 4.58 5.63 held", "Sn 3.93 2.75 5.90 held", "O 1.25 6.58 5.74 held", "O 2.76 4.42 5.75 held", "O 2.62 1.83 7.17 held", "O 0.69 4.58 7.77", "Sn 2.63 1.84 9.25", "Sn 2.01 5.50 9.09", "O 3.18 3.82 9.18", "O 0.83 7.18 9.17", "O 0.71 4.60 10.44", "O -1.17 7.35 11.31", "Sn 0.69 4.57 12.51", "Sn 3.96 2.75 12.69", "O 1.27 6.54 12.70", "O 2.74 4.41 12.66", "O 2.53 1.84 13.96", "O 3.32 6.41 1.00 held", "Sn 5.24 3.67 2.57 held", "Sn 4.63 7.33 2.16 held", "O 5.84 5.60 2.29 held", "O 3.42 9.06 2.29 held", "O 3.32 6.41 3.62 held", "O 5.24 3.67 4.56 held", "Sn 3.32 6.42 5.63 held", "Sn 6.55 4.58 5.90 held", "O 3.87 8.41 5.74 held", "O 5.38 6.25 5.75 held", "O 5.24 3.67 7.17 held", "O 3.32 6.41 7.78", "Sn 5.24 3.66 9.26", "Sn 4.63 7.33 9.11", "O 5.80 5.64 9.18", "O 3.45 9.01 9.18", "O 3.31 6.41 10.47", "O 1.39 9.14 11.31", "Sn 3.34 6.39 12.56", "Sn 6.54 4.54 12.68", "O 3.91 8.39 12.59", "O 5.40 6.25 12.54", "O 5.26 3.64 13.99", "O 1.91 7.84 16.02", "P 2.87 6.62 15.98", "O 2.10 5.30 16.36", "O 3.57 6.46 14.63", "C 4.08 6.80 17.29", "C 5.09 5.66 17.41", "C 5.94 5.80 18.69", "C 6.97 4.68 18.88", "C 7.78 4.85 20.17", "C 8.83 3.76 20.39", "C 9.64 3.94 21.67", "C 10.73 2.88 21.84", "C 11.62 3.09 23.07", "C 12.75 2.06 23.16", "C 13.69 2.29 24.33", "O 14.87 1.45 24.28", "H 2.65 1.18 14.71", "H 3.49 6.91 18.22", "H 4.57 7.77 17.12", "H 5.74 5.65 16.52", "H 4.57 4.68 17.42", "H 6.45 6.77 18.69", "H 5.26 5.82 19.57", "H 7.65 4.66 18.01", "H 6.45 3.70 18.89", "H 8.29 5.84 20.15", "H 7.09 4.88 21.03", "H 8.33 2.77 20.41", "H 9.52 3.74 19.53", "H 10.11 4.94 21.66", "H 8.96 3.91 22.55", "H 10.27 1.88 21.89", "H 11.37 2.88 20.94", "H 12.07 4.10 23.02", "H 11.00 3.06 23.99", "H 13.34 2.08 22.23", "H 12.31 1.04 23.23", "H 13.17 2.15 25.30", "H 14.08 3.32 24.31", "H 14.59 0.52 24.32", "O 0.40 4.42 14.61", "P -0.96 4.02 15.34", "O -1.86 5.24 15.50", "O -1.67 2.84 14.60", "C -0.43 3.46 16.96", "C 0.67 2.39 16.97", "C 1.50 2.47 18.26", "C 2.61 1.43 18.34", "C 3.54 1.65 19.53", "C 4.57 0.54 19.70", "C 5.56 0.79 20.84", "C 6.53 -0.38 21.02", "C 7.51 -0.20 22.18", "C 8.35 -1.46 22.41", "C 9.19 -1.43 23.68", "O 9.75 -2.71 24.00", "H 8.46 5.25 14.70", "H -1.33 3.14 17.51", "H -0.07 4.38 17.46", "H 1.35 2.54 16.11", "H 0.24 1.38 16.85", "H 1.94 3.48 18.32", "H 0.84 2.37 19.14", "H 3.21 1.47 17.41", "H 2.17 0.42 18.38", "H 4.05 2.63 19.42", "H 2.94 1.74 20.46", "H 4.05 -0.42 19.88", "H 5.12 0.41 18.75", "H 6.12 1.72 20.65", "H 5.01 0.96 21.78", "H 5.95 -1.31 21.18", "H 7.10 -0.54 20.08", "H 8.16 0.68 22.01", "H 6.94 0.03 23.10", "H 9.01 -1.64 21.54", "H 7.69 -2.33 22.46", "H 8.57 -1.05 24.52", "H 10.05 -0.74 23.58", "H 8.99 -3.31 24.17", "H 5.58 2.93 15.12", "H 1.48 4.94 15.64"]}, "run_times": ["rev-vdW-DF2 relaxation of a molecule in VASP, with the learned potential PET-MAD-S choosing the steps, 4 runs (41 atoms): 391 to 635 s each on 32 vCPUs (AMD EPYC).", "single points of a molecule in VASP, in rev-vdW-DF2, optB88-vdW, BEEF-vdW (41 atoms): 490 s on 32 vCPUs (AMD EPYC).", "single points of a molecule in VASP, in r²SCAN+rVV10 (41 atoms): 431 s on 32 vCPUs (AMD EPYC).", "search over packings with the learned potential PET-MAD-S and D3, 20 runs (74 to 154 atoms): 822 to 2,481 s each on 32 vCPUs (AMD EPYC, Intel Xeon).", "rev-vdW-DF2 relaxation in VASP, with the learned potential PET-MAD-S choosing the steps, 12 runs (72 to 154 atoms): 615 to 3,370 s each on 32 vCPUs (AMD EPYC, Intel Xeon).", "rev-vdW-DF2 relaxation in VASP, with the learned potential PET-MAD-S choosing the steps, 4 runs (48 atoms): 742 to 896 s each on 16 vCPUs (AMD EPYC, Intel Xeon).", "single points in VASP, in rev-vdW-DF2, optB88-vdW, BEEF-vdW, 4 runs (72 to 154 atoms): 791 to 1,709 s each on 32 vCPUs (AMD EPYC, Intel Xeon).", "single points in VASP, in r²SCAN+rVV10, 6 runs (48 to 154 atoms): 900 to 5,064 s each on 32 vCPUs (AMD EPYC, Intel Xeon).", "single points in VASP, in rev-vdW-DF2, with spin, 3 runs (89 to 154 atoms): 790 to 967 s each on 32 vCPUs (AMD EPYC).", "single points in VASP, in rev-vdW-DF2, optB88-vdW, BEEF-vdW, 2 runs (48 atoms): 1,268 to 2,372 s each on 16 vCPUs (AMD EPYC, Intel Xeon).", "search over packings with the learned potential PET-MAD-S and D3, 10 runs (61 to 89 atoms): 212 to 691 s each on 16 vCPUs (AMD EPYC, Intel Xeon)."]}